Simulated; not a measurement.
{"formula": "SrIrF6", "space_group": "C2/m", "property": "a calculation that gave no result", "of": {"calculation": "magnetocrystalline anisotropy", "settings": {"functional": "r2SCAN", "self-consistent": false}}, "method": {"name": "magnetocrystalline anisotropy, for the crystal as relaxed in r²SCAN", "program": "dft"}, "notes": ["The remaining notes are on the crystal's structure and ground state.", "With spin–orbit coupling a gap in r²SCAN is usually too narrow, so it needn't be nearer the real one than the gap without.", "The magnetic orders were compared without spin–orbit coupling, which is strong on Ir, and can change which is lowest.", "r²SCAN can choose the wrong magnetic order, or give one to a crystal that really has none."], "caution": "The crystal's structure or ground state is in some doubt; see the notes after the results.", "structure": {"cell": {"a": 6.4, "b": 7.351, "c": 4.628, "beta": 101.79}, "sites": [["Sr", "2a", 0, 0, 0], ["Ir", "2d", 0, 0.5, 0.5], ["F", "4i", 0.204, 0, 0.5648], ["F", "8j", 0.1143, 0.321, 0.7926]], "relaxed_in": "r²SCAN", "starting_structure": "a guess, made by putting other elements into another crystal's structure, and relaxing or resizing it with learned potentials"}, "ground_state": {"method": "r²SCAN", "program": "dft", "energy_above_hull_meV_per_atom": 6, "magnetic_order": "ferromagnetic", "kind_of_order_is_decided_in_this_method": false}, "notes_on_the_results": {"notes": ["The anisotropy is not settled, since second variation couldn't be solved, and self-consistent runs alone aren't made for an order of so low a symmetry. The finest k-mesh has 144 points, with a smearing of 0.05 eV.", "The remaining notes are on the crystal's structure and ground state.", "The crystal's relaxation began in space group R-3m with 8 atoms in the primitive cell, and didn't keep that symmetry.", "The crystal lies 6 meV per atom above another structure of this formula, one built by analogy with a form of BaIrF₆, in space group P-1.", "The magnetic order is undecided, since the lowest states are too close to rank with confidence.", "Without a U, the gap in r²SCAN of a compound with moments on an open d shell can be several times too narrow."]}, "run_times": {"this_calculation": ["r²SCAN single point with force-theorem magnetic anisotropy, stopped by an error (8 atoms, 144 k-points, spin-polarised): 17 s on 16 vCPUs (AMD EPYC).", "r²SCAN single point (8 atoms, 144 k-points, spin-polarised): 27 s on 4 vCPUs (AMD EPYC).", "pymatgen, Ewald sums of magnetic dipoles: 1 s on 4 vCPUs (AMD EPYC).", "Together these used 6.4 vCPU-minutes."]}}